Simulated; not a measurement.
{"material": "Fm-3m NdTe(100) on Pnma LaBO₃(101)", "family": "metals on semiconductors and insulators", "design": {"substrate": "LaBO3", "film": "NdTe", "fit": 1}, "method": "One abrupt interface between two stoichiometric slabs in vacuum, at 0 K, with the film strained to the substrate. Indices are on the axes of each space group's standard setting. Each crystal was relaxed beforehand in r²SCAN+rVV10 in VASP. The learned potential PET-MAD ranked its faces and endings, and with D3 chose the arrangement, and but for magnetic metals and some other magnets set the film's thinning and inner displacements and each slab's far face, which DFT holds as they are. r²SCAN+rVV10 in our DFT code (PAW, 480 eV, dipole correction) relaxed up to 6 Å on each side of the interface, and the same atoms of each slab alone, for up to three pairs of endings. The values are those of the pair with the highest work of separation less the cost of its two cuts, which is the potential's less what the bare slabs gain in DFT. Band edges are those of the unstrained bulk crystals in HSE06, plus any spin–orbit shift from r²SCAN in VASP, lined up by the atoms' potentials in each slab's middle, and followed to the interface along any field there.", "check_against_measurements": {"summary": "The barriers were compared with published measurements on 249 pairs, whatever face was measured and with a pair's two barriers related by its measured gap, and were 0.45 eV off for electrons and 0.53 for holes (root mean square), with the largest misses on wide gaps. Their differences between two substrates under one metal beat predicting none, though for electrons only narrowly without the gaps of over 5 eV, but those between two metals on one substrate didn't: they were 0.44 eV off against 0.38, though 70% of those measured at 0.2 eV or more had the right sign. The works were compared with those of 62 pairs, mostly from liquid drops on ceramics or glass and then raised by 28% (the median by which the solid metals' calculated surface energies exceed their liquids' measured surface tensions), and were 0.76 J/m² too high on average, most of all on nitrides, SiC and diamond, and their differences were worse than predicting none (1.04 against 0.54 J/m²). The dipole is unchecked. Where two metals' barriers were calculated to differ by 0.65 eV or more, the measured difference was typically a third of that, so a ranking of metals is the calculation's, and may not hold in real contacts. The 25 electron barriers that were calculated at 0.6 eV or less, with 1.5 eV or more for holes, were 0.5 eV too low on average. About a fifth of the library was added after this comparison: most of its magnets, ordered alloys and semimetals, every crystal of over 24 atoms, and those with Pr, Nd or a noble gas. Eleven electron barriers with those metals, seven of them Cr's, were then 0.77 eV off, or 0.43 without Cr on BN, which was 2.2 eV too low. Three more were stopped unfinished.", "properties": {"electron barrier": {"bar": "missed, with an error in a change of substrate of 0.63 eV, against a bar of 0.40 and 1.31 for predicting no change", "least_change_taken_as_resolved": "0.65 eV"}, "hole barrier": {"bar": "missed, with an error in a change of substrate of 0.80 eV, against a bar of 0.40 and 1.71 for predicting no change", "least_change_taken_as_resolved": "0.8 eV"}}, "failed": {"a barrier's change between two metals on one substrate": "an error of 0.44 eV, against a bar of 0.40 and 0.38 for predicting no change", "work of separation": "an error in a change of 1.04 J/m², against a bar of 0.45 and 0.54 for predicting no change"}}, "known_limit": "Against measurements of liquid metals on crystals with a gap, this method's works of separation did worse than predicting no change. They are those of ideal, clean faces, and can be many times the measured ones, above all on diamond, SiC and nitrides.", "warnings": ["The 4f electrons of Nd are held in the core, as for a trivalent atom, by pslibrary's PAW files with an added f projector that was set by agreement with VASP.", "Nothing tests how far the two crystals would react in time, or whether this interface could be grown. Other faces, endings or oxygen contents can give very different values."], "substrate": {"formula": "LaBO3", "space_group": "Pnma", "lattice_lengths_A": [5.806, 5.108, 8.235], "face": "(101)", "cells_in_the_ending": 1, "outer_planes_before_relaxing": "O₂, LaB at 0.4 Å, LaO₂ at 0.9 Å, BO at 1.2 Å", "on_the_relaxed_bare_face": "each element's outermost atom lies at a depth of 0.0 Å for O, 0.3 Å for B and 0.5 Å for La", "hse06_gap_eV": 6.73, "r2scan_rvv10_gap_without_spin_orbit_coupling_eV": 5.33, "spin_orbit_coupling_included": true, "bare_ionisation_energy_eV": 6.79, "bare_electron_affinity_eV": 0.05}, "film": {"formula": "NdTe", "space_group": "Fm-3m", "lattice_lengths_A": [6.339, 6.339, 6.339], "face": "(100)", "cells_in_the_ending": 1, "outer_planes_before_relaxing": "NdTe, NdTe at 3.2 Å", "on_the_relaxed_bare_face": "each element's outermost atom lies at a depth of 0.0 Å for Te and 0.5 Å for Nd", "note": "The lattice lengths are the unstrained crystal's, and the bare levels the strained film's.", "bare_work_function_eV": 3.0}, "fit": "5 cells of NdTe(100) on 2 of LaBO₃(101), with [031] along [10-1], in 102.9 Å² and 200 atoms; the film is strained by +1.9% and +0.5% in the plane and −0.1% along its normal", "values": {"electron_barrier_eV": 1.45, "hole_barrier_eV": 5.29, "work_of_separation_J_per_m2": 0.63, "shortest_distance_across_A": 2.36, "interface_dipole_eV": 1.5}, "standard_errors": {}, "definitions": {"electron_barrier_eV": "The substrate's conduction edge less the Fermi level.", "hole_barrier_eV": "The Fermi level less the substrate's valence edge.", "work_of_separation_J_per_m2": "The energy to part the interface into two relaxed slabs, with the film still strained.", "shortest_distance_across_A": "The shortest distance between an atom of the substrate and one of the film.", "interface_dipole_eV": "How far joining raises the film's levels against the substrate's, from where a common vacuum level puts them."}, "search": ["the learned potential PET-MAD, with D3's dispersion, relaxed 32 placings, and has a work of separation of 0.75 J/m² for this one", "LaBO₃ ends, before relaxing and in one cell of its face, in O₂, LaB at 0.4 Å, LaO₂ at 0.9 Å, BO at 1.2 Å", "NdTe ends, before relaxing and in one cell of its face, in NdTe, NdTe at 3.2 Å", "the potential has no spin, and was given La in place of Nd"], "other_endings": [], "bonding": "shortest distance across 2.36 Å (Nd–O, the film's atom first); contacts within 1.17 times their covalent radii and 0.7 Å of both atoms' shortest: Nd–O 5.8 per nm² at 2.36–2.80 Å, Te–La 4.9 per nm² at 3.33–3.76 Å, Nd–La 1.0 per nm² at 3.41 Å", "structure": {"cell_A": [[0.0, 10.076, 0.0], [-10.217, 0.0, 0.0], [0.0, 0.0, 44.8]], "symbols": "O O La B O O La O B O O B O La O O B La O O O O La B O O La O B O O B O La O O B La O O O O La B O O La O B O O B O La O O B La O O O O La B O O La O B O O B O La O O B La O O O O La B O O La O B O O B O La O O B La O O O O La B O O La O B O O B O La O O B La O O O O La B O O La O B O O B O La O O B La O O O O La B O O La O B O O B O La O O B La O O Nd Te Nd Te Nd Te Nd Te Nd Te Nd Te Nd Te Nd Te Nd Te Nd Te Nd Te Nd Te Nd Te Nd Te Nd Te Nd Te Nd Te Nd Te Nd Te Nd Te", "substrate_atoms": 160, "positions_from_the_learned_potential_A": [[-0.06, 9.9, 7.19], [-2.5, 9.91, 7.19], [-3.83, 1.94, 7.66], [-1.28, 0.33, 7.53], [-5.01, 4.09, 7.99], [-2.66, 4.07, 8.02], [-3.83, 8.26, 8.31], [-1.27, 1.51, 8.29], [-3.83, 4.73, 8.25], [-1.28, 7.54, 8.86], [-3.83, 5.94, 8.93], [-1.28, 8.57, 9.76], [-3.83, 1.77, 9.94], [-1.28, 5.21, 9.68], [-0.09, 9.14, 10.17], [-2.46, 9.14, 10.17], [-3.83, 2.99, 10.62], [-1.28, 1.37, 10.71], [-5.02, 3.54, 11.01], [-2.64, 3.53, 11.02], [-0.09, 6.49, 11.84], [-2.46, 6.49, 11.84], [-3.83, 8.62, 12.2], [-1.28, 7.04, 12.27], [-5.02, 0.85, 12.68], [-2.64, 0.85, 12.68], [-3.83, 4.75, 12.98], [-1.28, 8.2, 12.99], [-3.83, 1.44, 13.06], [-1.28, 4.14, 13.68], [-3.83, 2.51, 13.92], [-1.28, 5.21, 14.53], [-3.83, 8.52, 14.61], [-1.28, 1.9, 14.62], [-0.09, 5.8, 14.92], [-2.46, 5.8, 14.92], [-3.83, 9.69, 15.33], [-1.28, 8.07, 15.42], [-5.02, 0.17, 15.75], [-2.64, 0.17, 15.75], [-0.09, 3.14, 16.59], [-2.46, 3.14, 16.59], [-3.83, 5.31, 16.92], [-1.28, 3.69, 17.01], [-5.02, 7.59, 17.43], [-2.64, 7.59, 17.43], [-3.83, 1.41, 17.73], [-1.28, 4.86, 17.73], [-3.83, 8.17, 17.81], [-1.28, 0.8, 18.42], [-3.83, 9.24, 18.67], [-1.28, 1.87, 19.28], [-3.83, 5.18, 19.36], [-1.28, 8.63, 19.36], [-0.09, 2.45, 19.66], [-2.46, 2.45, 19.66], [-3.83, 6.32, 20.12], [-1.27, 4.74, 20.09], [-5.02, 6.88, 20.55], [-2.66, 6.86, 20.62], [-0.09, 9.85, 21.4], [-2.47, 9.83, 21.45], [-3.81, 2.0, 21.64], [-1.27, 0.33, 21.8], [-4.95, 4.27, 22.26], [-2.58, 4.25, 22.26], [-3.89, 8.14, 22.49], [-1.27, 1.55, 22.44], [-3.76, 4.83, 22.66], [-0.76, 7.79, 23.77], [-3.74, 5.91, 23.52], [-1.31, 8.71, 24.64], [-3.7, 1.92, 24.12], [-1.19, 5.43, 23.99], [-0.56, 9.61, 25.38], [-2.69, 8.82, 24.66], [-3.9, 2.99, 24.98], [-1.32, 1.72, 24.78], [-5.18, 3.27, 25.37], [-2.77, 3.71, 25.39], [-5.17, 9.9, 7.19], [-7.61, 9.91, 7.19], [-8.94, 1.94, 7.66], [-6.39, 0.33, 7.53], [-10.12, 4.09, 7.99], [-7.77, 4.07, 8.02], [-8.94, 8.26, 8.31], [-6.38, 1.51, 8.29], [-8.94, 4.73, 8.25], [-6.38, 7.54, 8.86], [-8.94, 5.94, 8.93], [-6.38, 8.57, 9.76], [-8.94, 1.77, 9.94], [-6.39, 5.21, 9.68], [-5.2, 9.14, 10.17], [-7.57, 9.14, 10.17], [-8.94, 2.99, 10.62], [-6.38, 1.37, 10.71], [-10.12, 3.54, 11.01], [-7.75, 3.53, 11.02], [-5.2, 6.49, 11.84], [-7.57, 6.49, 11.84], [-8.94, 8.62, 12.2], [-6.39, 7.04, 12.27], [-10.13, 0.85, 12.68], [-7.75, 0.85, 12.68], [-8.94, 4.75, 12.98], [-6.39, 8.2, 12.99], [-8.94, 1.44, 13.06], [-6.39, 4.14, 13.68], [-8.94, 2.51, 13.92], [-6.39, 5.21, 14.53], [-8.94, 8.52, 14.61], [-6.39, 1.9, 14.62], [-5.2, 5.8, 14.92], [-7.57, 5.8, 14.92], [-8.94, 9.69, 15.33], [-6.39, 8.07, 15.42], [-10.13, 0.17, 15.75], [-7.75, 0.17, 15.75], [-5.2, 3.14, 16.59], [-7.57, 3.14, 16.59], [-8.94, 5.31, 16.92], [-6.39, 3.69, 17.01], [-10.13, 7.59, 17.43], [-7.75, 7.59, 17.43], [-8.94, 1.41, 17.73], [-6.39, 4.86, 17.73], [-8.94, 8.17, 17.81], [-6.39, 0.8, 18.42], [-8.94, 9.24, 18.67], [-6.39, 1.87, 19.28], [-8.94, 5.18, 19.36], [-6.39, 8.63, 19.36], [-5.2, 2.45, 19.66], [-7.57, 2.45, 19.66], [-8.95, 6.33, 20.09], [-6.38, 4.73, 20.11], [-10.13, 6.89, 20.51], [-7.77, 6.87, 20.55], [-5.2, 9.85, 21.4], [-7.57, 9.91, 21.25], [-8.95, 1.99, 21.6], [-6.4, 0.37, 21.71], [-10.08, 4.36, 22.1], [-7.72, 4.19, 22.22], [-8.88, 8.12, 22.41], [-6.39, 1.55, 22.41], [-8.89, 4.83, 22.57], [-6.35, 7.39, 23.28], [-8.85, 5.87, 23.46], [-6.46, 8.53, 24.02], [-8.94, 1.81, 24.14], [-6.36, 5.12, 24.09], [-5.31, 9.11, 24.54], [-7.63, 9.23, 24.12], [-8.93, 3.05, 24.78], [-6.58, 1.24, 24.73], [-10.14, 3.7, 24.85], [-7.74, 3.5, 25.28], [-5.45, 5.28, 37.18], [-8.51, 6.29, 37.61], [-8.52, 6.28, 34.27], [-5.45, 5.27, 34.1], [-5.5, 5.29, 30.82], [-8.5, 6.31, 31.12], [-8.56, 6.27, 28.04], [-5.45, 5.82, 27.49], [-1.36, 7.29, 37.18], [-4.43, 8.3, 37.61], [-4.43, 8.3, 34.27], [-1.37, 7.29, 34.1], [-1.32, 7.26, 30.87], [-4.39, 8.3, 30.89], [-4.14, 8.52, 26.52], [-1.4, 7.04, 27.47], [-3.41, 1.25, 37.18], [-6.47, 2.25, 37.61], [-6.47, 2.25, 34.27], [-3.41, 1.24, 34.1], [-3.42, 1.24, 31.01], [-6.46, 2.24, 30.97], [-6.56, 2.86, 27.77], [-3.31, 1.14, 27.75], [-9.54, 3.26, 37.18], [-2.38, 4.27, 37.61], [-2.39, 4.27, 34.27], [-9.54, 3.26, 34.1], [-9.5, 3.3, 31.01], [-2.41, 4.27, 31.01], [-2.64, 4.21, 27.82], [-9.79, 3.09, 27.88], [-7.49, 9.31, 37.18], [-0.34, 0.24, 37.61], [-0.34, 0.23, 34.27], [-7.5, 9.3, 34.1], [-7.47, 9.29, 30.9], [-0.34, 0.24, 30.99], [-0.1, 9.93, 27.77], [-7.18, 9.53, 27.61]], "relaxed_positions_A": [[-0.06, 9.9, 7.19], [-2.5, 9.91, 7.19], [-3.83, 1.94, 7.66], [-1.28, 0.33, 7.53], [-5.01, 4.09, 7.99], [-2.66, 4.07, 8.02], [-3.83, 8.26, 8.31], [-1.27, 1.51, 8.29], [-3.83, 4.73, 8.25], [-1.28, 7.54, 8.86], [-3.83, 5.94, 8.93], [-1.28, 8.57, 9.76], [-3.83, 1.77, 9.94], [-1.28, 5.21, 9.68], [-0.09, 9.14, 10.17], [-2.46, 9.14, 10.17], [-3.83, 2.99, 10.62], [-1.28, 1.37, 10.71], [-5.02, 3.54, 11.01], [-2.64, 3.53, 11.02], [-0.09, 6.49, 11.84], [-2.46, 6.49, 11.84], [-3.83, 8.62, 12.2], [-1.28, 7.04, 12.27], [-5.02, 0.85, 12.68], [-2.64, 0.85, 12.68], [-3.83, 4.75, 12.98], [-1.28, 8.2, 12.99], [-3.83, 1.44, 13.06], [-1.28, 4.14, 13.68], [-3.83, 2.51, 13.92], [-1.28, 5.21, 14.53], [-3.83, 8.52, 14.61], [-1.28, 1.9, 14.62], [-0.09, 5.8, 14.92], [-2.46, 5.8, 14.92], [-3.83, 9.69, 15.33], [-1.28, 8.07, 15.42], [-5.02, 0.17, 15.75], [-2.64, 0.17, 15.75], [-0.09, 3.14, 16.59], [-2.46, 3.14, 16.59], [-3.83, 5.31, 16.92], [-1.28, 3.69, 17.01], [-5.02, 7.59, 17.43], [-2.64, 7.59, 17.43], [-3.83, 1.41, 17.73], [-1.28, 4.86, 17.73], [-3.83, 8.17, 17.81], [-1.28, 0.8, 18.42], [-3.83, 9.24, 18.67], [-1.28, 1.87, 19.28], [-3.83, 5.18, 19.36], [-1.28, 8.63, 19.36], [-0.09, 2.45, 19.66], [-2.46, 2.45, 19.66], [-3.83, 6.33, 20.1], [-1.28, 4.73, 20.15], [-5.03, 6.88, 20.5], [-2.65, 6.88, 20.56], [-0.08, 9.83, 21.37], [-2.46, 9.82, 21.4], [-3.82, 1.96, 21.68], [-1.27, 0.31, 21.78], [-4.96, 4.25, 22.24], [-2.59, 4.22, 22.21], [-3.85, 8.13, 22.56], [-1.26, 1.51, 22.44], [-3.76, 4.81, 22.61], [-0.93, 7.7, 23.61], [-3.72, 5.88, 23.47], [-1.32, 8.67, 24.53], [-3.71, 1.86, 24.09], [-1.22, 5.33, 24.09], [-0.44, 9.49, 25.19], [-2.68, 8.93, 24.62], [-3.89, 2.93, 24.94], [-1.32, 1.58, 24.84], [-5.16, 3.22, 25.35], [-2.76, 3.66, 25.31], [-5.17, 9.9, 7.19], [-7.61, 9.91, 7.19], [-8.94, 1.94, 7.66], [-6.39, 0.33, 7.53], [-10.12, 4.09, 7.99], [-7.77, 4.07, 8.02], [-8.94, 8.26, 8.31], [-6.38, 1.51, 8.29], [-8.94, 4.73, 8.25], [-6.38, 7.54, 8.86], [-8.94, 5.94, 8.93], [-6.38, 8.57, 9.76], [-8.94, 1.77, 9.94], [-6.39, 5.21, 9.68], [-5.2, 9.14, 10.17], [-7.57, 9.14, 10.17], [-8.94, 2.99, 10.62], [-6.38, 1.37, 10.71], [-10.12, 3.54, 11.01], [-7.75, 3.53, 11.02], [-5.2, 6.49, 11.84], [-7.57, 6.49, 11.84], [-8.94, 8.62, 12.2], [-6.39, 7.04, 12.27], [-10.13, 0.85, 12.68], [-7.75, 0.85, 12.68], [-8.94, 4.75, 12.98], [-6.39, 8.2, 12.99], [-8.94, 1.44, 13.06], [-6.39, 4.14, 13.68], [-8.94, 2.51, 13.92], [-6.39, 5.21, 14.53], [-8.94, 8.52, 14.61], [-6.39, 1.9, 14.62], [-5.2, 5.8, 14.92], [-7.57, 5.8, 14.92], [-8.94, 9.69, 15.33], [-6.39, 8.07, 15.42], [-10.13, 0.17, 15.75], [-7.75, 0.17, 15.75], [-5.2, 3.14, 16.59], [-7.57, 3.14, 16.59], [-8.94, 5.31, 16.92], [-6.39, 3.69, 17.01], [-10.13, 7.59, 17.43], [-7.75, 7.59, 17.43], [-8.94, 1.41, 17.73], [-6.39, 4.86, 17.73], [-8.94, 8.17, 17.81], [-6.39, 0.8, 18.42], [-8.94, 9.24, 18.67], [-6.39, 1.87, 19.28], [-8.94, 5.18, 19.36], [-6.39, 8.63, 19.36], [-5.2, 2.45, 19.66], [-7.57, 2.45, 19.66], [-8.96, 6.34, 20.08], [-6.38, 4.73, 20.18], [-10.15, 6.9, 20.47], [-7.77, 6.89, 20.53], [-5.2, 9.82, 21.4], [-7.56, 9.89, 21.25], [-8.94, 1.95, 21.65], [-6.39, 0.34, 21.72], [-10.09, 4.35, 22.07], [-7.73, 4.19, 22.21], [-8.92, 8.1, 22.5], [-6.38, 1.53, 22.41], [-8.9, 4.83, 22.57], [-6.33, 7.33, 23.23], [-8.88, 5.85, 23.47], [-6.43, 8.45, 24.01], [-8.9, 1.67, 24.09], [-6.36, 5.08, 24.16], [-5.27, 9.01, 24.52], [-7.59, 9.15, 24.11], [-8.92, 2.91, 24.71], [-6.53, 1.16, 24.8], [-10.12, 3.55, 24.74], [-7.72, 3.38, 25.19], [-5.44, 5.25, 36.98], [-8.5, 6.26, 37.4], [-8.51, 6.25, 34.06], [-5.44, 5.25, 33.89], [-5.52, 5.2, 30.43], [-8.49, 6.24, 30.95], [-8.58, 6.31, 27.94], [-5.54, 5.87, 27.29], [-1.35, 7.27, 36.98], [-4.41, 8.27, 37.4], [-4.42, 8.27, 34.06], [-1.36, 7.26, 33.89], [-1.28, 7.24, 30.54], [-4.4, 8.26, 30.75], [-4.08, 8.48, 26.5], [-1.37, 6.98, 27.28], [-3.39, 1.22, 36.98], [-6.46, 2.23, 37.4], [-6.46, 2.22, 34.06], [-3.4, 1.22, 33.89], [-3.43, 1.24, 30.82], [-6.5, 2.2, 30.84], [-6.57, 2.94, 27.71], [-3.29, 1.14, 27.65], [-9.52, 3.24, 36.98], [-2.37, 4.24, 37.4], [-2.38, 4.24, 34.06], [-9.53, 3.23, 33.89], [-9.55, 3.26, 30.84], [-2.43, 4.27, 30.87], [-2.77, 4.28, 27.73], [-9.81, 3.12, 27.8], [-7.48, 9.28, 36.98], [-0.33, 0.21, 37.4], [-0.33, 0.21, 34.06], [-7.49, 9.28, 33.89], [-7.51, 9.25, 30.74], [-0.36, 0.21, 30.87], [-0.16, 9.82, 27.72], [-7.24, 9.52, 27.59]], "largest_force_eV_per_A": 0.043}, "run_times": ["structure search with the learned potential PET-MAD and D3 (200 atoms): 585 s on 16 vCPUs (AMD EPYC).", "r²SCAN+rVV10 potentials and edges of a bulk crystal in our DFT code (20 atoms): 9 s on 16 vCPUs (AMD EPYC).", "HSE06 band edges of a bulk crystal in our DFT code (20 atoms): 14 s on 16 vCPUs (AMD EPYC).", "r²SCAN+rVV10 relaxation of a slab in our DFT code, 3 runs (40 to 200 atoms): 56 to 908 s each on 16 vCPUs (Intel Xeon).", "r²SCAN+rVV10 single point of a slab in our DFT code (200 atoms): 212 s on 60 vCPUs (AMD EPYC).", "r²SCAN+rVV10 single point of a slab in our DFT code, 2 runs (40 to 160 atoms): 33 to 644 s each on 16 vCPUs (Intel Xeon)."]}